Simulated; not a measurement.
{"formula": "LuCmTe3", "space_group": "Cmcm", "property": "effective masses", "method": {"name": "r²SCAN+rVV10 without spin–orbit coupling or phonons, as the bare bands' conductivity masses, averaged over each edge's carriers at 300 K", "program": "The DFT code and BoltzTraP2 26.3.1", "known_error": "We have no test on magnets or on f bands, whose masses depend strongly on the functional."}, "notes": ["A carrier's mass is the harmonic mean over directions.", "The distance to the next band is the least at one k-point, among the states within 0.1 eV of the edge.", "The moments are held in their order, which a real crystal may have lost at 300 K. Another order, even of nearly the same energy, can halve or double a heavy mass.", "In reality an actinide's 5f bands are much changed by spin–orbit coupling and by correlation, which are left out, so the figures for any edge that is made of them are only a rough guide.", "The remaining notes are on the crystal's structure and ground state.", "Nearly all the compounds of Cm from which the hull is built are copies of like elements' compounds, so a missing competing phase is likelier than usual.", "The ground state's band edges weren't searched for again with spin–orbit coupling, so its gap with that may be too wide. The ground state's two gaps alone don't show whether spin–orbit coupling has inverted the bands.", "With spin–orbit coupling a gap in r²SCAN+rVV10 is usually too narrow, unless the bands are inverted, so it needn't be nearer the real one than the gap without.", "r²SCAN+rVV10 can choose the wrong magnetic order, or give one to a crystal that really has none."], "caution": "Some of these results are doubtful; see the notes after them.", "structure": {"cell": {"a": 4.231, "b": 13.953, "c": 10.622}, "sites": [["Lu", "4a", 0, 0, 0], ["Cm", "4c", 0, 0.2486, 0.25], ["Te", "4c", 0, 0.9112, 0.25], ["Te", "8f", 0, 0.3544, 0.5626]], "relaxed_in": "r²SCAN+rVV10", "starting_structure": "a guess, made by putting other elements into another crystal's structure, with its cell estimated from like compounds, by learned potentials and a fit to DFT's volumes"}, "values": {"electron_mass_mₑ": 0.55, "electron_masses_by_direction_mₑ": {"along a": 0.31, "along c": 0.77, "along b": 1.1}, "electron_density_of_states_mass_mₑ": 0.67, "effective_density_of_conduction_states_at_300_K_per_cm3": 1.4e+19, "distance_to_the_next_conduction_band_of_its_spin_eV": 0.22, "hole_mass_mₑ": 0.44, "hole_masses_by_direction_mₑ": {"along c": 0.21, "along b": 0.79, "along a": 1.1}, "hole_density_of_states_mass_mₑ": 0.55, "effective_density_of_valence_states_at_300_K_per_cm3": 1e+19, "distance_to_the_next_valence_band_of_its_spin_eV": 0.27}, "ground_state": {"method": "r²SCAN+rVV10", "program": "dft", "energy_above_hull_meV_per_atom": 14, "magnetic_order": "antiferromagnetic", "kind_of_order_is_decided_in_this_method": false}, "notes_on_the_results": {"notes": ["Spin–orbit coupling, which is left out, takes much of r²SCAN+rVV10's gap, so the real masses may be far from these, and even several times lighter.", "The gap of these bands, 0.28 eV, is well under HSE06's, 0.54, so a light band's mass is probably too light.", "The magnetic cell is twice as large as the crystal's primitive cell. That folds the bands, so the next band can be the same one, brought from another wavevector.", "The remaining notes are on the crystal's structure and ground state.", "The magnetic order is undecided, since the lowest states are too close to rank with confidence.", "The gap depends on the order: in r²SCAN+rVV10 and on the same k-points, another state, with a net moment of 7.0 μB per formula unit, has a gap that is 0.07 eV narrower.", "In r²SCAN+rVV10, a gap as narrow as this crystal's is often half the real one, or less."]}, "run_times": {"this_property": ["r²SCAN+rVV10 single point with band energies, 8 runs (20 atoms, 72 k-points, spin-polarised): from 88 s (bands at 24 k-points) to 23 min (bands at 163 k-points) on 16 vCPUs, summing to 64 min.", "BoltzTraP2, band interpolation and Boltzmann transport (20 atoms, 10 bands, 490 irreducible k-points): 7 s on 4 vCPUs (Intel Xeon).", "Together these used 17 vCPU-hours."]}}